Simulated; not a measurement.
{"series": "Thermal ALD on NiSi(010) with SiH3CH3", "what_changes": "the metal's precursor", "about": "These values are gathered from the members' own records, and the series may have further members that aren't given here. A pair of members is compared in the methods that have both. The methods disagree on it if two put it in opposite orders, each by more than any stated margin, and it's otherwise too close to tell if one is within that margin. Signs are counted likewise. A percentage is null where the mean size is within the margin. Agreement between methods doesn't show that they're right.", "quantities": [{"quantity": "the lowest temperature at which the film grows, limited or not, in K", "methods_and_checks": ["Our own mean-field simulations of thermal ALD on one face of the film, every 25 °C from 50 to 650 °C, with rate constants from plane-wave DFT: rev-vdW-DF2's structures and vibrations, and each functional's single points. Doses are 10 Pa of the precursor for 2 s and 100 Pa of each co-reactant for 10 s. optB88-vdW is close kin to rev-vdW-DF2, and RPBE has no dispersion, which can give a molecule a false barrier to landing. The model has only the film's own surface and buries free carbon only where a quantity says so, so it can miss the decomposition that ends a real window. It assumes that by-products never return, so that an uphill cycle can run, that a dose of Si or B limits itself, and that just one layer of a compound film can react in a cycle, and mixes freely. It also assumes that H and a co-reactant's own species don't crowd the precursor's, though in DFT's layers they do. Many windows rest on that, so a note gives rev-vdW-DF2's value with shared crowding where it differs. Each cycle has its own list of steps, whose choice can change a carbon-bearing precursor's growth hundreds of times, and decide whether there is any. A full layer can jam, since a step's products need their whole size in it, which can give a false lack of growth. Growth can be very sensitive to those sizes: making one residue 7% smaller cut one cycle's a hundredfold, and giving fragments that differ only in H their own sizes, in place of one, moved some onsets by over 200 K, in several functionals alike. Growth counts as the film's where it's near its composition, the precursor doesn't go on depositing with its residues, and no one foreign solid stays favoured, with over one atom a nm² of its foreign elements on the face, through all the doses (in unlimited growth, the precursor's) of the last cycle, or of most of the last ones where they swing. One usually is after some dose, so a real film may be impure. Growth doesn't count as self-limited where a longer dose of the precursor, or of a co-reactant with Al or Zn, was found to raise the deposit steeply, to several layers. All four functionals put every checked deposition from a halide, a carbonyl or RuO4 too far uphill, by about half of its enthalpy's mean size, so a lack of growth, or etching, may be false even where they agree. This model missed our pass mark against published processes (70% of each outcome right, and temperatures within 50 K, better than guessing their median and 75% in order). So did an earlier version, whose cases guided its changes. It ran at its own doses, on flat faces, and is fitted to no case, but wasn't built blind to any. Growth counted, self-limited or not, at any temperature that the paper tried, unless one foreign solid stayed favoured. The figures are rev-vdW-DF2's. Its new cases are too few for a pass. Of 6 processes that grew the metal, it grew it in 3, but all of those are just old cases with one more dose. In 6 that grew an oxide or a nitride, it grew no metal, but nothing else either. For 7 precursors, its temperatures of decomposition were a mean 219 K from the published ones (42% of the absolute temperature; +162 K with its sign), or 120 K (23%; +40 K) if their carbon can become graphite, against 85 K for guessing their median. Many of the published ones are only upper bounds, and one is disputed. On the old cases, which are no test of the changes, it grew the metal in 19 of the 24 that did (RPBE in 4, and rev-vdW-DF2 in 2 if every adsorbate crowds every other), and wrongly in 3 of the 11 that didn't. It was off by 78 K (16%; +58 K) in 18 lowest reported temperatures of growth, against 47 K for guessing, and by 267 K (50%; +255 K) in 8 of decomposition, or 126 K (24%; +37 K) with graphite, against 86 K. Temperatures outside 50 to 650 °C count as those ends, and without graphite 9 of the 15 precursors didn't decompose below 650 °C. Most of the processes that grew the metal burn the ligands of Ru, Rh or Ir, and none confirms the model's growth from a chloride, or of a silicide or an aluminide. The model also missed our pass mark on published processes for Co, Cu, Ni, Pt, W and four nitrides, with no silicide or aluminide among them. They were listed beforehand, but the model was then changed after runs on closely related cycles, and a few weren't calculated. In rev-vdW-DF2 it grew the metal in 13 of 15 that did (7 if every adsorbate crowds every other, and 4 in RPBE), though two of those were only a Cu precursor's own decomposition. The count stayed at 13 until more of nitrogen's steps were added, which made it 14, but that came after these results had been seen, so the gain is no test. It grew the metal in just 2 of 12 more that had been set aside as poorer tests. It grew a conducting nitride in 2 of 10 that did, and only from 450 °C. Of 28 that gave an oxide, another nitride or nothing, it wrongly grew the conductor in 11 (4 with that crowding), and nothing in 14. With O₂ or O₃ as the only co-reactant, all 12 processes of Co, Cu, Ni and W really gave oxides, but it gave the metal in 7. It was off by a mean 122 K (23% of the absolute temperature; +89 K with its sign) in 11 lowest reported temperatures of growth, most of all on the nitrides, against 79 K for guessing their median. In 11 temperatures of decomposition, many only bounds and none on Cu or Ni, it was off by 264 K (51%; +264 K), or 135 K (26%; +84 K) with graphite, against 66 K. Those figures count as 650 °C the 2 that didn't grow below that, and the 7 that didn't decompose (1 with graphite)."], "members": [{"member": "Ni(CH2CHCH2)2", "note": "None up to 923 K in rev-vdW-DF2, r²SCAN+rVV10, optB88-vdW and RPBE. How much of it would form wasn't calculated. Any metal from the precursor by itself grows at this compound face's rates, though it would soon cover the face, so such growth may be false. As the precursor lands, a ligand already lets go of much of its hold on the metal, so its binding includes that, and its first barriers aren't those of the whole molecule. Whether a search finds such a form is partly chance, and can make similar precursors' binding differ by over 2 eV. The precursor's carbon has no sink in the model's main runs, so any that stays shuts the face, and limits the growth by assumption. A lack of deposition by the precursor alone, or a window's upper end, is therefore no sign that it's stable. In the other limit, if its carbon can also become graphite with no barrier, which may be too easy, the precursor alone first goes on depositing at 150 °C in rev-vdW-DF2. Only bare C atoms and chains become graphite, so any other fragments can jam the face, and delay that by over 100 K. At 225 °C in optB88-vdW the cycles don't settle, but swing, and their mean is given. Such swings need the model's uniform layer, and may not be real. Near or below the simulated amounts of Ni*, DFT's layers rebuild the face or react, so their saturation is unsure, and a real face may go on reacting."}, {"member": "Ni(CH2CHCH2)Cp", "note": "None up to 923 K in rev-vdW-DF2, r²SCAN+rVV10, optB88-vdW and RPBE. How much of it would form wasn't calculated. Any metal from the precursor by itself grows at this compound face's rates, though it would soon cover the face, so such growth may be false. As the precursor lands, a ligand already lets go of much of its hold on the metal, so its binding includes that, and its first barriers aren't those of the whole molecule. Whether a search finds such a form is partly chance, and can make similar precursors' binding differ by over 2 eV. The precursor's carbon has no sink in the model's main runs, so any that stays shuts the face, and limits the growth by assumption. A lack of deposition by the precursor alone, or a window's upper end, is therefore no sign that it's stable. In the other limit, if its carbon can also become graphite with no barrier, which may be too easy, the precursor alone first goes on depositing at 175 °C in rev-vdW-DF2. Only bare C atoms and chains become graphite, so any other fragments can jam the face, and delay that by over 100 K. Growth counts as self-limited at 450 to 475 °C in optB88-vdW; 475 °C in RPBE, though it's unlimited at a lower temperature. Only thresholds tell the two apart, so it may still rise in step with the dose. Near or below the simulated amounts of Ni*, DFT's layers rebuild the face or react, so their saturation is unsure, and a real face may go on reacting."}, {"member": "Ni(CO)4", "note": "None up to 923 K in rev-vdW-DF2, r²SCAN+rVV10, optB88-vdW and RPBE. With shared crowding, 723 K. How much of it would form wasn't calculated. Any metal from the precursor by itself grows at this compound face's rates, though it would soon cover the face, so such growth may be false. The precursor's carbon has no sink in the model's main runs, so any that stays shuts the face, and limits the growth by assumption. A lack of deposition by the precursor alone, or a window's upper end, is therefore no sign that it's stable. In the other limit, if its carbon can also become graphite with no barrier, which may be too easy, the precursor alone first goes on depositing at 50 °C in rev-vdW-DF2. Only bare C atoms and chains become graphite, so any other fragments can jam the face, and delay that by over 100 K. At 200 to 225 °C in rev-vdW-DF2; 200 and 250 °C in r²SCAN+rVV10; 225 to 250 °C in optB88-vdW the cycles don't settle, but swing, and their mean is given. Such swings need the model's uniform layer, and may not be real. Near or below the simulated amounts of Ni*, DFT's layers rebuild the face or react, so their saturation is unsure, and a real face may go on reacting."}, {"member": "Ni(EtCp)2", "note": "None up to 923 K in rev-vdW-DF2, r²SCAN+rVV10, optB88-vdW and RPBE. In rev-vdW-DF2 and optB88-vdW it may lie at a temperature above 673 K whose equations couldn't be integrated. Any metal from the precursor by itself grows at this compound face's rates, though it would soon cover the face, so such growth may be false. The precursor's carbon has no sink in the model's main runs, so any that stays shuts the face, and limits the growth by assumption. A lack of deposition by the precursor alone, or a window's upper end, is therefore no sign that it's stable. In the other limit, if its carbon can also become graphite with no barrier, which may be too easy, the precursor alone first goes on depositing at 400 °C in rev-vdW-DF2. Only bare C atoms and chains become graphite, so any other fragments can jam the face, and delay that by over 100 K. At 400 °C in optB88-vdW the cycles don't settle, but swing, and their mean is given. Such swings need the model's uniform layer, and may not be real."}, {"member": "Ni(Me-amd)2", "note": "None up to 923 K in rev-vdW-DF2, r²SCAN+rVV10, optB88-vdW and RPBE. How much of it would form wasn't calculated. Any metal from the precursor by itself grows at this compound face's rates, though it would soon cover the face, so such growth may be false. As the precursor lands, a ligand already lets go of much of its hold on the metal, so its binding includes that, and its first barriers aren't those of the whole molecule. Whether a search finds such a form is partly chance, and can make similar precursors' binding differ by over 2 eV. The precursor's carbon has no sink in the model's main runs, so any that stays shuts the face, and limits the growth by assumption. A lack of deposition by the precursor alone, or a window's upper end, is therefore no sign that it's stable. In the other limit, if its carbon can also become graphite with no barrier, which may be too easy, the precursor alone first goes on depositing at 175 °C in rev-vdW-DF2. Only bare C atoms and chains become graphite, so any other fragments can jam the face, and delay that by over 100 K. Growth counts as self-limited at 200 °C in rev-vdW-DF2, though it's unlimited at a lower temperature. Only thresholds tell the two apart, so it may still rise in step with the dose. In rev-vdW-DF2 at 200 to 275 and 350 to 375 °C a dose converts or removes nearly all of the main solid in the one layer within reach, so with a deeper reach it might go on. Near or below the simulated amounts of Ni*, DFT's layers rebuild the face or react, so their saturation is unsure, and a real face may go on reacting."}, {"member": "Ni(PF3)4", "note": "None up to 923 K in rev-vdW-DF2, r²SCAN+rVV10, optB88-vdW and RPBE. "}, {"member": "Ni(acac)2", "note": "None up to 923 K in rev-vdW-DF2, r²SCAN+rVV10, optB88-vdW and RPBE. As the precursor lands, a ligand already lets go of much of its hold on the metal, so its binding includes that, and its first barriers aren't those of the whole molecule. Whether a search finds such a form is partly chance, and can make similar precursors' binding differ by over 2 eV. The precursor's carbon has no sink in the model's main runs, so any that stays shuts the face, and limits the growth by assumption. A lack of deposition by the precursor alone, or a window's upper end, is therefore no sign that it's stable. In the other limit, if its carbon can also become graphite with no barrier, which may be too easy, the precursor alone still stops up to 650 °C in rev-vdW-DF2. Other residues, or fragments that don't reach bare C, can still shut the face, so that is no sign of stability either. Near or below the simulated amounts of O*, DFT's layers rebuild the face or react, so their saturation is unsure, and a real face may go on reacting."}, {"member": "Ni(dmap)2", "note": "None up to 923 K in rev-vdW-DF2, r²SCAN+rVV10 and optB88-vdW. How much of it would form wasn't calculated. At 450 °C in RPBE the deposit's ratio of Si to Ni is over an eighth off 1, so some or all of it is another silicide or the metal, though it counts as NiSi. Any metal from the precursor by itself grows at this compound face's rates, though it would soon cover the face, so such growth may be false. As the precursor lands, a ligand already lets go of much of its hold on the metal, so its binding includes that, and its first barriers aren't those of the whole molecule. Whether a search finds such a form is partly chance, and can make similar precursors' binding differ by over 2 eV. The precursor's carbon has no sink in the model's main runs, so any that stays shuts the face, and limits the growth by assumption. A lack of deposition by the precursor alone, or a window's upper end, is therefore no sign that it's stable. In the other limit, if its carbon can also become graphite with no barrier, which may be too easy, the precursor alone first goes on depositing at 200 °C in rev-vdW-DF2. Only bare C atoms and chains become graphite, so any other fragments can jam the face, and delay that by over 100 K. In rev-vdW-DF2 at 200 to 350 °C a dose converts or removes nearly all of the main solid in the one layer within reach, so with a deeper reach it might go on. Near or below the simulated amounts of Ni* and O*, DFT's layers rebuild the face or react, so their saturation is unsure, and a real face may go on reacting.", "RPBE": 723.0}, {"member": "Ni(iPr-amd)2", "note": "None up to 923 K in rev-vdW-DF2, r²SCAN+rVV10, optB88-vdW and RPBE. Any metal from the precursor by itself grows at this compound face's rates, though it would soon cover the face, so such growth may be false. As the precursor lands, a ligand already lets go of much of its hold on the metal, so its binding includes that, and its first barriers aren't those of the whole molecule. Whether a search finds such a form is partly chance, and can make similar precursors' binding differ by over 2 eV. The precursor's carbon has no sink in the model's main runs, so any that stays shuts the face, and limits the growth by assumption. A lack of deposition by the precursor alone, or a window's upper end, is therefore no sign that it's stable. In the other limit, if its carbon can also become graphite with no barrier, which may be too easy, the precursor alone still stops up to 650 °C in rev-vdW-DF2. Other residues, or fragments that don't reach bare C, can still shut the face, so that is no sign of stability either. Near or below the simulated amounts of N*, DFT's layers rebuild the face or react, so their saturation is unsure, and a real face may go on reacting."}, {"member": "Ni(iPr-dad)2", "note": "None up to 923 K in rev-vdW-DF2, r²SCAN+rVV10, optB88-vdW and RPBE. Any metal from the precursor by itself grows at this compound face's rates, though it would soon cover the face, so such growth may be false. The precursor's carbon has no sink in the model's main runs, so any that stays shuts the face, and limits the growth by assumption. A lack of deposition by the precursor alone, or a window's upper end, is therefore no sign that it's stable. In the other limit, if its carbon can also become graphite with no barrier, which may be too easy, the precursor alone first goes on depositing at 625 °C in rev-vdW-DF2. Only bare C atoms and chains become graphite, so any other fragments can jam the face, and delay that by over 100 K."}, {"member": "Ni(tmeda)Cl2", "note": "None up to 923 K in rev-vdW-DF2, r²SCAN+rVV10 and optB88-vdW. With shared crowding, 573 K. How much of it would form wasn't calculated. At 300 °C in RPBE the deposit's ratio of Si to Ni is over an eighth off 1, so some or all of it is another silicide or the metal, though it counts as NiSi. Any metal from the precursor by itself grows at this compound face's rates, though it would soon cover the face, so such growth may be false. The precursor's carbon has no sink in the model's main runs, so any that stays shuts the face, and limits the growth by assumption. A lack of deposition by the precursor alone, or a window's upper end, is therefore no sign that it's stable. Only bare C atoms and chains become graphite, so any other fragments can jam the face, and delay that by over 100 K. Each functional takes free Ni(tmeda)Cl2 at its own lowest spin, with 0 unpaired electrons in rev-vdW-DF2, but 2 in r²SCAN+rVV10 and 2 in RPBE. On the face they all began from rev-vdW-DF2's spin, so one that favours another may bind it too weakly, by up to several tenths of an eV. In rev-vdW-DF2 at 200 to 400 °C a dose converts or removes nearly all of the main solid in the one layer within reach, so with a deeper reach it might go on. Near or below the simulated amounts of Ni*, DFT's layers rebuild the face or react, so their saturation is unsure, and a real face may go on reacting.", "RPBE": 548.0}, {"member": "NiCl2", "note": "None up to 923 K in rev-vdW-DF2, r²SCAN+rVV10 and optB88-vdW. With shared crowding, 623 K. How much of it would form wasn't calculated. At 300 °C in RPBE the deposit's ratio of Si to Ni is over an eighth off 1, so some or all of it is another silicide or the metal, though it counts as NiSi. For this halide the functionals may err downhill. rev-vdW-DF2's enthalpy of NiCl2(g) → Ni(s) + Cl2(g) at 25 °C is 0.29 eV, 63% under CCSD(T)'s 0.78 (which uses the metal's measured sublimation), and optB88-vdW's is near it. So their growth, above all by the precursor alone, may be false or begin too cold. Any metal from the precursor by itself grows at this compound face's rates, though it would soon cover the face, so such growth may be false. In rev-vdW-DF2 NiCl2's dose is over 10,000 times its vapour pressure at 50 to 275 °C, so it would probably just condense there. The model doesn't let it, so any growth there may be false. In rev-vdW-DF2 at 175 to 400 °C a dose converts or removes nearly all of the main solid in the one layer within reach, so with a deeper reach it might go on. Near or below the simulated amounts of Ni*, DFT's layers rebuild the face or react, so their saturation is unsure, and a real face may go on reacting.", "RPBE": 548.0}, {"member": "NiCp(NO)", "note": "None up to 923 K in rev-vdW-DF2, r²SCAN+rVV10, optB88-vdW and RPBE. Any metal from the precursor by itself grows at this compound face's rates, though it would soon cover the face, so such growth may be false. The precursor's carbon has no sink in the model's main runs, so any that stays shuts the face, and limits the growth by assumption. A lack of deposition by the precursor alone, or a window's upper end, is therefore no sign that it's stable. In the other limit, if its carbon can also become graphite with no barrier, which may be too easy, the precursor alone still stops up to 650 °C in rev-vdW-DF2. Other residues, or fragments that don't reach bare C, can still shut the face, so that is no sign of stability either."}, {"member": "NiCp2", "note": "None up to 923 K in rev-vdW-DF2, r²SCAN+rVV10, optB88-vdW and RPBE. Any metal from the precursor by itself grows at this compound face's rates, though it would soon cover the face, so such growth may be false. The precursor's carbon has no sink in the model's main runs, so any that stays shuts the face, and limits the growth by assumption. A lack of deposition by the precursor alone, or a window's upper end, is therefore no sign that it's stable. In the other limit, if its carbon can also become graphite with no barrier, which may be too easy, the precursor alone first goes on depositing at 375 °C in rev-vdW-DF2. Only bare C atoms and chains become graphite, so any other fragments can jam the face, and delay that by over 100 K. Growth counts as self-limited at 600 to 650 °C in rev-vdW-DF2; 475 and 625 to 650 °C in optB88-vdW, though it's unlimited at a lower temperature. Only thresholds tell the two apart, so it may still rise in step with the dose."}]}, {"quantity": "the lowest temperature at which the precursor by itself goes on depositing its metal, or a carbide, nitride, oxide or phosphide of it, in K", "methods_and_checks": ["Our own mean-field simulations of thermal ALD on one face of the film, every 25 °C from 50 to 650 °C, with rate constants from plane-wave DFT: rev-vdW-DF2's structures and vibrations, and each functional's single points. Doses are 10 Pa of the precursor for 2 s and 100 Pa of each co-reactant for 10 s. optB88-vdW is close kin to rev-vdW-DF2, and RPBE has no dispersion, which can give a molecule a false barrier to landing. The model has only the film's own surface and buries free carbon only where a quantity says so, so it can miss the decomposition that ends a real window. It assumes that by-products never return, so that an uphill cycle can run, that a dose of Si or B limits itself, and that just one layer of a compound film can react in a cycle, and mixes freely. It also assumes that H and a co-reactant's own species don't crowd the precursor's, though in DFT's layers they do. Many windows rest on that, so a note gives rev-vdW-DF2's value with shared crowding where it differs. Each cycle has its own list of steps, whose choice can change a carbon-bearing precursor's growth hundreds of times, and decide whether there is any. A full layer can jam, since a step's products need their whole size in it, which can give a false lack of growth. Growth can be very sensitive to those sizes: making one residue 7% smaller cut one cycle's a hundredfold, and giving fragments that differ only in H their own sizes, in place of one, moved some onsets by over 200 K, in several functionals alike. Growth counts as the film's where it's near its composition, the precursor doesn't go on depositing with its residues, and no one foreign solid stays favoured, with over one atom a nm² of its foreign elements on the face, through all the doses (in unlimited growth, the precursor's) of the last cycle, or of most of the last ones where they swing. One usually is after some dose, so a real film may be impure. Growth doesn't count as self-limited where a longer dose of the precursor, or of a co-reactant with Al or Zn, was found to raise the deposit steeply, to several layers. All four functionals put every checked deposition from a halide, a carbonyl or RuO4 too far uphill, by about half of its enthalpy's mean size, so a lack of growth, or etching, may be false even where they agree. This model missed our pass mark against published processes (70% of each outcome right, and temperatures within 50 K, better than guessing their median and 75% in order). So did an earlier version, whose cases guided its changes. It ran at its own doses, on flat faces, and is fitted to no case, but wasn't built blind to any. Growth counted, self-limited or not, at any temperature that the paper tried, unless one foreign solid stayed favoured. The figures are rev-vdW-DF2's. Its new cases are too few for a pass. Of 6 processes that grew the metal, it grew it in 3, but all of those are just old cases with one more dose. In 6 that grew an oxide or a nitride, it grew no metal, but nothing else either. For 7 precursors, its temperatures of decomposition were a mean 219 K from the published ones (42% of the absolute temperature; +162 K with its sign), or 120 K (23%; +40 K) if their carbon can become graphite, against 85 K for guessing their median. Many of the published ones are only upper bounds, and one is disputed. On the old cases, which are no test of the changes, it grew the metal in 19 of the 24 that did (RPBE in 4, and rev-vdW-DF2 in 2 if every adsorbate crowds every other), and wrongly in 3 of the 11 that didn't. It was off by 78 K (16%; +58 K) in 18 lowest reported temperatures of growth, against 47 K for guessing, and by 267 K (50%; +255 K) in 8 of decomposition, or 126 K (24%; +37 K) with graphite, against 86 K. Temperatures outside 50 to 650 °C count as those ends, and without graphite 9 of the 15 precursors didn't decompose below 650 °C. Most of the processes that grew the metal burn the ligands of Ru, Rh or Ir, and none confirms the model's growth from a chloride, or of a silicide or an aluminide. The model also missed our pass mark on published processes for Co, Cu, Ni, Pt, W and four nitrides, with no silicide or aluminide among them. They were listed beforehand, but the model was then changed after runs on closely related cycles, and a few weren't calculated. In rev-vdW-DF2 it grew the metal in 13 of 15 that did (7 if every adsorbate crowds every other, and 4 in RPBE), though two of those were only a Cu precursor's own decomposition. The count stayed at 13 until more of nitrogen's steps were added, which made it 14, but that came after these results had been seen, so the gain is no test. It grew the metal in just 2 of 12 more that had been set aside as poorer tests. It grew a conducting nitride in 2 of 10 that did, and only from 450 °C. Of 28 that gave an oxide, another nitride or nothing, it wrongly grew the conductor in 11 (4 with that crowding), and nothing in 14. With O₂ or O₃ as the only co-reactant, all 12 processes of Co, Cu, Ni and W really gave oxides, but it gave the metal in 7. It was off by a mean 122 K (23% of the absolute temperature; +89 K with its sign) in 11 lowest reported temperatures of growth, most of all on the nitrides, against 79 K for guessing their median. In 11 temperatures of decomposition, many only bounds and none on Cu or Ni, it was off by 264 K (51%; +264 K), or 135 K (26%; +84 K) with graphite, against 66 K. Those figures count as 650 °C the 2 that didn't grow below that, and the 7 that didn't decompose (1 with graphite)."], "members": [{"member": "Ni(CH2CHCH2)2", "note": "Any metal from the precursor by itself grows at this compound face's rates, though it would soon cover the face, so such growth may be false. As the precursor lands, a ligand already lets go of much of its hold on the metal, so its binding includes that, and its first barriers aren't those of the whole molecule. Whether a search finds such a form is partly chance, and can make similar precursors' binding differ by over 2 eV. The precursor's carbon has no sink in the model's main runs, so any that stays shuts the face, and limits the growth by assumption. A lack of deposition by the precursor alone, or a window's upper end, is therefore no sign that it's stable. In the other limit, if its carbon can also become graphite with no barrier, which may be too easy, the precursor alone first goes on depositing at 150 °C in rev-vdW-DF2. Only bare C atoms and chains become graphite, so any other fragments can jam the face, and delay that by over 100 K. Near or below the simulated amounts of Ni*, DFT's layers rebuild the face or react, so their saturation is unsure, and a real face may go on reacting.", "r²SCAN+rVV10": 498.0}, {"member": "Ni(CH2CHCH2)Cp", "note": "With shared crowding, 598 K. Any metal from the precursor by itself grows at this compound face's rates, though it would soon cover the face, so such growth may be false. As the precursor lands, a ligand already lets go of much of its hold on the metal, so its binding includes that, and its first barriers aren't those of the whole molecule. Whether a search finds such a form is partly chance, and can make similar precursors' binding differ by over 2 eV. The precursor's carbon has no sink in the model's main runs, so any that stays shuts the face, and limits the growth by assumption. A lack of deposition by the precursor alone, or a window's upper end, is therefore no sign that it's stable. In the other limit, if its carbon can also become graphite with no barrier, which may be too easy, the precursor alone first goes on depositing at 175 °C in rev-vdW-DF2. Only bare C atoms and chains become graphite, so any other fragments can jam the face, and delay that by over 100 K. Near or below the simulated amounts of Ni*, DFT's layers rebuild the face or react, so their saturation is unsure, and a real face may go on reacting.", "rev-vdW-DF2": 798.0, "r²SCAN+rVV10": 873.0, "optB88-vdW": 773.0, "RPBE": 548.0}, {"member": "Ni(CO)4", "note": "Perhaps lower in rev-vdW-DF2 and optB88-vdW. Any metal from the precursor by itself grows at this compound face's rates, though it would soon cover the face, so such growth may be false. The precursor's carbon has no sink in the model's main runs, so any that stays shuts the face, and limits the growth by assumption. A lack of deposition by the precursor alone, or a window's upper end, is therefore no sign that it's stable. In the other limit, if its carbon can also become graphite with no barrier, which may be too easy, the precursor alone first goes on depositing at 50 °C in rev-vdW-DF2. Only bare C atoms and chains become graphite, so any other fragments can jam the face, and delay that by over 100 K. Near or below the simulated amounts of Ni*, DFT's layers rebuild the face or react, so their saturation is unsure, and a real face may go on reacting.", "r²SCAN+rVV10": 348.0, "RPBE": 598.0}, {"member": "Ni(EtCp)2", "note": "No temperature can be given in r²SCAN+rVV10 and RPBE. Any metal from the precursor by itself grows at this compound face's rates, though it would soon cover the face, so such growth may be false. The precursor's carbon has no sink in the model's main runs, so any that stays shuts the face, and limits the growth by assumption. A lack of deposition by the precursor alone, or a window's upper end, is therefore no sign that it's stable. In the other limit, if its carbon can also become graphite with no barrier, which may be too easy, the precursor alone first goes on depositing at 400 °C in rev-vdW-DF2. Only bare C atoms and chains become graphite, so any other fragments can jam the face, and delay that by over 100 K.", "rev-vdW-DF2": 723.0}, {"member": "Ni(Me-amd)2", "note": "Any metal from the precursor by itself grows at this compound face's rates, though it would soon cover the face, so such growth may be false. As the precursor lands, a ligand already lets go of much of its hold on the metal, so its binding includes that, and its first barriers aren't those of the whole molecule. Whether a search finds such a form is partly chance, and can make similar precursors' binding differ by over 2 eV. The precursor's carbon has no sink in the model's main runs, so any that stays shuts the face, and limits the growth by assumption. A lack of deposition by the precursor alone, or a window's upper end, is therefore no sign that it's stable. In the other limit, if its carbon can also become graphite with no barrier, which may be too easy, the precursor alone first goes on depositing at 175 °C in rev-vdW-DF2. Only bare C atoms and chains become graphite, so any other fragments can jam the face, and delay that by over 100 K. Near or below the simulated amounts of Ni*, DFT's layers rebuild the face or react, so their saturation is unsure, and a real face may go on reacting.", "RPBE": 423.0}, {"member": "Ni(PF3)4", "note": "None up to 923 K in rev-vdW-DF2, r²SCAN+rVV10, optB88-vdW and RPBE. "}, {"member": "Ni(acac)2", "note": "No temperature can be given in rev-vdW-DF2, r²SCAN+rVV10, optB88-vdW and RPBE. As the precursor lands, a ligand already lets go of much of its hold on the metal, so its binding includes that, and its first barriers aren't those of the whole molecule. Whether a search finds such a form is partly chance, and can make similar precursors' binding differ by over 2 eV. The precursor's carbon has no sink in the model's main runs, so any that stays shuts the face, and limits the growth by assumption. A lack of deposition by the precursor alone, or a window's upper end, is therefore no sign that it's stable. In the other limit, if its carbon can also become graphite with no barrier, which may be too easy, the precursor alone still stops up to 650 °C in rev-vdW-DF2. Other residues, or fragments that don't reach bare C, can still shut the face, so that is no sign of stability either. Near or below the simulated amounts of O*, DFT's layers rebuild the face or react, so their saturation is unsure, and a real face may go on reacting."}, {"member": "Ni(dmap)2", "note": "Any metal from the precursor by itself grows at this compound face's rates, though it would soon cover the face, so such growth may be false. As the precursor lands, a ligand already lets go of much of its hold on the metal, so its binding includes that, and its first barriers aren't those of the whole molecule. Whether a search finds such a form is partly chance, and can make similar precursors' binding differ by over 2 eV. The precursor's carbon has no sink in the model's main runs, so any that stays shuts the face, and limits the growth by assumption. A lack of deposition by the precursor alone, or a window's upper end, is therefore no sign that it's stable. In the other limit, if its carbon can also become graphite with no barrier, which may be too easy, the precursor alone first goes on depositing at 200 °C in rev-vdW-DF2. Only bare C atoms and chains become graphite, so any other fragments can jam the face, and delay that by over 100 K. Near or below the simulated amounts of Ni* and O*, DFT's layers rebuild the face or react, so their saturation is unsure, and a real face may go on reacting.", "r²SCAN+rVV10": 498.0, "RPBE": 498.0}, {"member": "Ni(iPr-amd)2", "note": "No temperature can be given in optB88-vdW and RPBE. With shared crowding, 623 K. Any metal from the precursor by itself grows at this compound face's rates, though it would soon cover the face, so such growth may be false. As the precursor lands, a ligand already lets go of much of its hold on the metal, so its binding includes that, and its first barriers aren't those of the whole molecule. Whether a search finds such a form is partly chance, and can make similar precursors' binding differ by over 2 eV. The precursor's carbon has no sink in the model's main runs, so any that stays shuts the face, and limits the growth by assumption. A lack of deposition by the precursor alone, or a window's upper end, is therefore no sign that it's stable. In the other limit, if its carbon can also become graphite with no barrier, which may be too easy, the precursor alone still stops up to 650 °C in rev-vdW-DF2. Other residues, or fragments that don't reach bare C, can still shut the face, so that is no sign of stability either. Near or below the simulated amounts of N*, DFT's layers rebuild the face or react, so their saturation is unsure, and a real face may go on reacting.", "rev-vdW-DF2": 873.0, "r²SCAN+rVV10": 923.0}, {"member": "Ni(iPr-dad)2", "note": "With shared crowding, none. Any metal from the precursor by itself grows at this compound face's rates, though it would soon cover the face, so such growth may be false. The precursor's carbon has no sink in the model's main runs, so any that stays shuts the face, and limits the growth by assumption. A lack of deposition by the precursor alone, or a window's upper end, is therefore no sign that it's stable. In the other limit, if its carbon can also become graphite with no barrier, which may be too easy, the precursor alone first goes on depositing at 625 °C in rev-vdW-DF2. Only bare C atoms and chains become graphite, so any other fragments can jam the face, and delay that by over 100 K.", "r²SCAN+rVV10": 823.0, "optB88-vdW": 873.0}, {"member": "Ni(tmeda)Cl2", "note": "Any metal from the precursor by itself grows at this compound face's rates, though it would soon cover the face, so such growth may be false. The precursor's carbon has no sink in the model's main runs, so any that stays shuts the face, and limits the growth by assumption. A lack of deposition by the precursor alone, or a window's upper end, is therefore no sign that it's stable. Only bare C atoms and chains become graphite, so any other fragments can jam the face, and delay that by over 100 K. Each functional takes free Ni(tmeda)Cl2 at its own lowest spin, with 0 unpaired electrons in rev-vdW-DF2, but 2 in r²SCAN+rVV10 and 2 in RPBE. On the face they all began from rev-vdW-DF2's spin, so one that favours another may bind it too weakly, by up to several tenths of an eV. Near or below the simulated amounts of Ni*, DFT's layers rebuild the face or react, so their saturation is unsure, and a real face may go on reacting."}, {"member": "NiCl2", "note": "For this halide the functionals may err downhill. rev-vdW-DF2's enthalpy of NiCl2(g) → Ni(s) + Cl2(g) at 25 °C is 0.29 eV, 63% under CCSD(T)'s 0.78 (which uses the metal's measured sublimation), and optB88-vdW's is near it. So their growth, above all by the precursor alone, may be false or begin too cold. Any metal from the precursor by itself grows at this compound face's rates, though it would soon cover the face, so such growth may be false. In rev-vdW-DF2 NiCl2's dose is over 10,000 times its vapour pressure at 50 to 275 °C, so it would probably just condense there. The model doesn't let it, so any growth there may be false. Near or below the simulated amounts of Ni*, DFT's layers rebuild the face or react, so their saturation is unsure, and a real face may go on reacting.", "r²SCAN+rVV10": 923.0, "optB88-vdW": 498.0, "RPBE": 898.0}, {"member": "NiCp(NO)", "note": "Any metal from the precursor by itself grows at this compound face's rates, though it would soon cover the face, so such growth may be false. The precursor's carbon has no sink in the model's main runs, so any that stays shuts the face, and limits the growth by assumption. A lack of deposition by the precursor alone, or a window's upper end, is therefore no sign that it's stable. In the other limit, if its carbon can also become graphite with no barrier, which may be too easy, the precursor alone still stops up to 650 °C in rev-vdW-DF2. Other residues, or fragments that don't reach bare C, can still shut the face, so that is no sign of stability either.", "rev-vdW-DF2": 823.0, "r²SCAN+rVV10": 873.0, "optB88-vdW": 823.0, "RPBE": 823.0}, {"member": "NiCp2", "note": "No temperature can be given in r²SCAN+rVV10 and RPBE. Any metal from the precursor by itself grows at this compound face's rates, though it would soon cover the face, so such growth may be false. The precursor's carbon has no sink in the model's main runs, so any that stays shuts the face, and limits the growth by assumption. A lack of deposition by the precursor alone, or a window's upper end, is therefore no sign that it's stable. In the other limit, if its carbon can also become graphite with no barrier, which may be too easy, the precursor alone first goes on depositing at 375 °C in rev-vdW-DF2. Only bare C atoms and chains become graphite, so any other fragments can jam the face, and delay that by over 100 K.", "rev-vdW-DF2": 723.0, "optB88-vdW": 723.0}]}, {"quantity": "the lowest temperature at which one dose of the precursor by itself leaves a C atom a nm² in broken ligands, in K", "methods_and_checks": ["Our own mean-field simulations of thermal ALD on one face of the film, every 25 °C from 50 to 650 °C, with rate constants from plane-wave DFT: rev-vdW-DF2's structures and vibrations, and each functional's single points. Doses are 10 Pa of the precursor for 2 s and 100 Pa of each co-reactant for 10 s. optB88-vdW is close kin to rev-vdW-DF2, and RPBE has no dispersion, which can give a molecule a false barrier to landing. The model has only the film's own surface and buries free carbon only where a quantity says so, so it can miss the decomposition that ends a real window. It assumes that by-products never return, so that an uphill cycle can run, that a dose of Si or B limits itself, and that just one layer of a compound film can react in a cycle, and mixes freely. It also assumes that H and a co-reactant's own species don't crowd the precursor's, though in DFT's layers they do. Many windows rest on that, so a note gives rev-vdW-DF2's value with shared crowding where it differs. Each cycle has its own list of steps, whose choice can change a carbon-bearing precursor's growth hundreds of times, and decide whether there is any. A full layer can jam, since a step's products need their whole size in it, which can give a false lack of growth. Growth can be very sensitive to those sizes: making one residue 7% smaller cut one cycle's a hundredfold, and giving fragments that differ only in H their own sizes, in place of one, moved some onsets by over 200 K, in several functionals alike. Growth counts as the film's where it's near its composition, the precursor doesn't go on depositing with its residues, and no one foreign solid stays favoured, with over one atom a nm² of its foreign elements on the face, through all the doses (in unlimited growth, the precursor's) of the last cycle, or of most of the last ones where they swing. One usually is after some dose, so a real film may be impure. Growth doesn't count as self-limited where a longer dose of the precursor, or of a co-reactant with Al or Zn, was found to raise the deposit steeply, to several layers. All four functionals put every checked deposition from a halide, a carbonyl or RuO4 too far uphill, by about half of its enthalpy's mean size, so a lack of growth, or etching, may be false even where they agree. This model missed our pass mark against published processes (70% of each outcome right, and temperatures within 50 K, better than guessing their median and 75% in order). So did an earlier version, whose cases guided its changes. It ran at its own doses, on flat faces, and is fitted to no case, but wasn't built blind to any. Growth counted, self-limited or not, at any temperature that the paper tried, unless one foreign solid stayed favoured. The figures are rev-vdW-DF2's. Its new cases are too few for a pass. Of 6 processes that grew the metal, it grew it in 3, but all of those are just old cases with one more dose. In 6 that grew an oxide or a nitride, it grew no metal, but nothing else either. For 7 precursors, its temperatures of decomposition were a mean 219 K from the published ones (42% of the absolute temperature; +162 K with its sign), or 120 K (23%; +40 K) if their carbon can become graphite, against 85 K for guessing their median. Many of the published ones are only upper bounds, and one is disputed. On the old cases, which are no test of the changes, it grew the metal in 19 of the 24 that did (RPBE in 4, and rev-vdW-DF2 in 2 if every adsorbate crowds every other), and wrongly in 3 of the 11 that didn't. It was off by 78 K (16%; +58 K) in 18 lowest reported temperatures of growth, against 47 K for guessing, and by 267 K (50%; +255 K) in 8 of decomposition, or 126 K (24%; +37 K) with graphite, against 86 K. Temperatures outside 50 to 650 °C count as those ends, and without graphite 9 of the 15 precursors didn't decompose below 650 °C. Most of the processes that grew the metal burn the ligands of Ru, Rh or Ir, and none confirms the model's growth from a chloride, or of a silicide or an aluminide. The model also missed our pass mark on published processes for Co, Cu, Ni, Pt, W and four nitrides, with no silicide or aluminide among them. They were listed beforehand, but the model was then changed after runs on closely related cycles, and a few weren't calculated. In rev-vdW-DF2 it grew the metal in 13 of 15 that did (7 if every adsorbate crowds every other, and 4 in RPBE), though two of those were only a Cu precursor's own decomposition. The count stayed at 13 until more of nitrogen's steps were added, which made it 14, but that came after these results had been seen, so the gain is no test. It grew the metal in just 2 of 12 more that had been set aside as poorer tests. It grew a conducting nitride in 2 of 10 that did, and only from 450 °C. Of 28 that gave an oxide, another nitride or nothing, it wrongly grew the conductor in 11 (4 with that crowding), and nothing in 14. With O₂ or O₃ as the only co-reactant, all 12 processes of Co, Cu, Ni and W really gave oxides, but it gave the metal in 7. It was off by a mean 122 K (23% of the absolute temperature; +89 K with its sign) in 11 lowest reported temperatures of growth, most of all on the nitrides, against 79 K for guessing their median. In 11 temperatures of decomposition, many only bounds and none on Cu or Ni, it was off by 264 K (51%; +264 K), or 135 K (26%; +84 K) with graphite, against 66 K. Those figures count as 650 °C the 2 that didn't grow below that, and the 7 that didn't decompose (1 with graphite)."], "members": [{"member": "Ni(CH2CHCH2)2", "note": "Perhaps lower in rev-vdW-DF2, r²SCAN+rVV10, optB88-vdW and RPBE. With shared crowding, 373 K. Any metal from the precursor by itself grows at this compound face's rates, though it would soon cover the face, so such growth may be false. As the precursor lands, a ligand already lets go of much of its hold on the metal, so its binding includes that, and its first barriers aren't those of the whole molecule. Whether a search finds such a form is partly chance, and can make similar precursors' binding differ by over 2 eV. The precursor's carbon has no sink in the model's main runs, so any that stays shuts the face, and limits the growth by assumption. A lack of deposition by the precursor alone, or a window's upper end, is therefore no sign that it's stable. In the other limit, if its carbon can also become graphite with no barrier, which may be too easy, the precursor alone first goes on depositing at 150 °C in rev-vdW-DF2. Only bare C atoms and chains become graphite, so any other fragments can jam the face, and delay that by over 100 K. Near or below the simulated amounts of Ni*, DFT's layers rebuild the face or react, so their saturation is unsure, and a real face may go on reacting."}, {"member": "Ni(CH2CHCH2)Cp", "note": "Perhaps lower in rev-vdW-DF2, r²SCAN+rVV10, optB88-vdW and RPBE. With shared crowding, 348 K. Any metal from the precursor by itself grows at this compound face's rates, though it would soon cover the face, so such growth may be false. As the precursor lands, a ligand already lets go of much of its hold on the metal, so its binding includes that, and its first barriers aren't those of the whole molecule. Whether a search finds such a form is partly chance, and can make similar precursors' binding differ by over 2 eV. The precursor's carbon has no sink in the model's main runs, so any that stays shuts the face, and limits the growth by assumption. A lack of deposition by the precursor alone, or a window's upper end, is therefore no sign that it's stable. In the other limit, if its carbon can also become graphite with no barrier, which may be too easy, the precursor alone first goes on depositing at 175 °C in rev-vdW-DF2. Only bare C atoms and chains become graphite, so any other fragments can jam the face, and delay that by over 100 K. Near or below the simulated amounts of Ni*, DFT's layers rebuild the face or react, so their saturation is unsure, and a real face may go on reacting."}, {"member": "Ni(CO)4", "note": "None up to 923 K in RPBE. With shared crowding, none. Any metal from the precursor by itself grows at this compound face's rates, though it would soon cover the face, so such growth may be false. The precursor's carbon has no sink in the model's main runs, so any that stays shuts the face, and limits the growth by assumption. A lack of deposition by the precursor alone, or a window's upper end, is therefore no sign that it's stable. In the other limit, if its carbon can also become graphite with no barrier, which may be too easy, the precursor alone first goes on depositing at 50 °C in rev-vdW-DF2. Only bare C atoms and chains become graphite, so any other fragments can jam the face, and delay that by over 100 K. Near or below the simulated amounts of Ni*, DFT's layers rebuild the face or react, so their saturation is unsure, and a real face may go on reacting.", "r²SCAN+rVV10": 848.0, "optB88-vdW": 823.0}, {"member": "Ni(EtCp)2", "note": "None up to 923 K in RPBE. Perhaps lower in rev-vdW-DF2, r²SCAN+rVV10 and optB88-vdW. Any metal from the precursor by itself grows at this compound face's rates, though it would soon cover the face, so such growth may be false. The precursor's carbon has no sink in the model's main runs, so any that stays shuts the face, and limits the growth by assumption. A lack of deposition by the precursor alone, or a window's upper end, is therefore no sign that it's stable. In the other limit, if its carbon can also become graphite with no barrier, which may be too easy, the precursor alone first goes on depositing at 400 °C in rev-vdW-DF2. Only bare C atoms and chains become graphite, so any other fragments can jam the face, and delay that by over 100 K."}, {"member": "Ni(Me-amd)2", "note": "Perhaps lower in rev-vdW-DF2, r²SCAN+rVV10, optB88-vdW and RPBE. With shared crowding, 348 K. Any metal from the precursor by itself grows at this compound face's rates, though it would soon cover the face, so such growth may be false. As the precursor lands, a ligand already lets go of much of its hold on the metal, so its binding includes that, and its first barriers aren't those of the whole molecule. Whether a search finds such a form is partly chance, and can make similar precursors' binding differ by over 2 eV. The precursor's carbon has no sink in the model's main runs, so any that stays shuts the face, and limits the growth by assumption. A lack of deposition by the precursor alone, or a window's upper end, is therefore no sign that it's stable. In the other limit, if its carbon can also become graphite with no barrier, which may be too easy, the precursor alone first goes on depositing at 175 °C in rev-vdW-DF2. Only bare C atoms and chains become graphite, so any other fragments can jam the face, and delay that by over 100 K. Near or below the simulated amounts of Ni*, DFT's layers rebuild the face or react, so their saturation is unsure, and a real face may go on reacting."}, {"member": "Ni(acac)2", "note": "Perhaps lower in rev-vdW-DF2, r²SCAN+rVV10, optB88-vdW and RPBE. With shared crowding, 398 K. As the precursor lands, a ligand already lets go of much of its hold on the metal, so its binding includes that, and its first barriers aren't those of the whole molecule. Whether a search finds such a form is partly chance, and can make similar precursors' binding differ by over 2 eV. The precursor's carbon has no sink in the model's main runs, so any that stays shuts the face, and limits the growth by assumption. A lack of deposition by the precursor alone, or a window's upper end, is therefore no sign that it's stable. In the other limit, if its carbon can also become graphite with no barrier, which may be too easy, the precursor alone still stops up to 650 °C in rev-vdW-DF2. Other residues, or fragments that don't reach bare C, can still shut the face, so that is no sign of stability either. Near or below the simulated amounts of O*, DFT's layers rebuild the face or react, so their saturation is unsure, and a real face may go on reacting."}, {"member": "Ni(dmap)2", "note": "Perhaps lower in rev-vdW-DF2, r²SCAN+rVV10, optB88-vdW and RPBE. With shared crowding, 398 K. Any metal from the precursor by itself grows at this compound face's rates, though it would soon cover the face, so such growth may be false. As the precursor lands, a ligand already lets go of much of its hold on the metal, so its binding includes that, and its first barriers aren't those of the whole molecule. Whether a search finds such a form is partly chance, and can make similar precursors' binding differ by over 2 eV. The precursor's carbon has no sink in the model's main runs, so any that stays shuts the face, and limits the growth by assumption. A lack of deposition by the precursor alone, or a window's upper end, is therefore no sign that it's stable. In the other limit, if its carbon can also become graphite with no barrier, which may be too easy, the precursor alone first goes on depositing at 200 °C in rev-vdW-DF2. Only bare C atoms and chains become graphite, so any other fragments can jam the face, and delay that by over 100 K. Near or below the simulated amounts of Ni* and O*, DFT's layers rebuild the face or react, so their saturation is unsure, and a real face may go on reacting."}, {"member": "Ni(iPr-amd)2", "note": "Perhaps lower in rev-vdW-DF2, r²SCAN+rVV10, optB88-vdW and RPBE. Any metal from the precursor by itself grows at this compound face's rates, though it would soon cover the face, so such growth may be false. As the precursor lands, a ligand already lets go of much of its hold on the metal, so its binding includes that, and its first barriers aren't those of the whole molecule. Whether a search finds such a form is partly chance, and can make similar precursors' binding differ by over 2 eV. The precursor's carbon has no sink in the model's main runs, so any that stays shuts the face, and limits the growth by assumption. A lack of deposition by the precursor alone, or a window's upper end, is therefore no sign that it's stable. In the other limit, if its carbon can also become graphite with no barrier, which may be too easy, the precursor alone still stops up to 650 °C in rev-vdW-DF2. Other residues, or fragments that don't reach bare C, can still shut the face, so that is no sign of stability either. Near or below the simulated amounts of N*, DFT's layers rebuild the face or react, so their saturation is unsure, and a real face may go on reacting."}, {"member": "Ni(iPr-dad)2", "note": "Perhaps lower in rev-vdW-DF2, r²SCAN+rVV10, optB88-vdW and RPBE. Any metal from the precursor by itself grows at this compound face's rates, though it would soon cover the face, so such growth may be false. The precursor's carbon has no sink in the model's main runs, so any that stays shuts the face, and limits the growth by assumption. A lack of deposition by the precursor alone, or a window's upper end, is therefore no sign that it's stable. In the other limit, if its carbon can also become graphite with no barrier, which may be too easy, the precursor alone first goes on depositing at 625 °C in rev-vdW-DF2. Only bare C atoms and chains become graphite, so any other fragments can jam the face, and delay that by over 100 K."}, {"member": "Ni(tmeda)Cl2", "note": "None up to 923 K in rev-vdW-DF2 and RPBE. Any metal from the precursor by itself grows at this compound face's rates, though it would soon cover the face, so such growth may be false. The precursor's carbon has no sink in the model's main runs, so any that stays shuts the face, and limits the growth by assumption. A lack of deposition by the precursor alone, or a window's upper end, is therefore no sign that it's stable. Only bare C atoms and chains become graphite, so any other fragments can jam the face, and delay that by over 100 K. Each functional takes free Ni(tmeda)Cl2 at its own lowest spin, with 0 unpaired electrons in rev-vdW-DF2, but 2 in r²SCAN+rVV10 and 2 in RPBE. On the face they all began from rev-vdW-DF2's spin, so one that favours another may bind it too weakly, by up to several tenths of an eV. Near or below the simulated amounts of Ni*, DFT's layers rebuild the face or react, so their saturation is unsure, and a real face may go on reacting.", "optB88-vdW": 723.0}, {"member": "NiCp(NO)", "note": "Perhaps lower in rev-vdW-DF2, r²SCAN+rVV10, optB88-vdW and RPBE. With shared crowding, 498 K. Any metal from the precursor by itself grows at this compound face's rates, though it would soon cover the face, so such growth may be false. The precursor's carbon has no sink in the model's main runs, so any that stays shuts the face, and limits the growth by assumption. A lack of deposition by the precursor alone, or a window's upper end, is therefore no sign that it's stable. In the other limit, if its carbon can also become graphite with no barrier, which may be too easy, the precursor alone still stops up to 650 °C in rev-vdW-DF2. Other residues, or fragments that don't reach bare C, can still shut the face, so that is no sign of stability either."}, {"member": "NiCp2", "note": "None up to 923 K in RPBE. Perhaps lower in rev-vdW-DF2, r²SCAN+rVV10 and optB88-vdW. Any metal from the precursor by itself grows at this compound face's rates, though it would soon cover the face, so such growth may be false. The precursor's carbon has no sink in the model's main runs, so any that stays shuts the face, and limits the growth by assumption. A lack of deposition by the precursor alone, or a window's upper end, is therefore no sign that it's stable. In the other limit, if its carbon can also become graphite with no barrier, which may be too easy, the precursor alone first goes on depositing at 375 °C in rev-vdW-DF2. Only bare C atoms and chains become graphite, so any other fragments can jam the face, and delay that by over 100 K."}]}, {"quantity": "the lowest temperature at which the precursor by itself goes on depositing if its carbon can also become graphite with no barrier, in K", "methods_and_checks": ["Our own mean-field simulations of thermal ALD on one face of the film, every 25 °C from 50 to 650 °C, with rate constants from plane-wave DFT: rev-vdW-DF2's structures and vibrations, and each functional's single points. Doses are 10 Pa of the precursor for 2 s and 100 Pa of each co-reactant for 10 s. optB88-vdW is close kin to rev-vdW-DF2, and RPBE has no dispersion, which can give a molecule a false barrier to landing. The model has only the film's own surface and buries free carbon only where a quantity says so, so it can miss the decomposition that ends a real window. It assumes that by-products never return, so that an uphill cycle can run, that a dose of Si or B limits itself, and that just one layer of a compound film can react in a cycle, and mixes freely. It also assumes that H and a co-reactant's own species don't crowd the precursor's, though in DFT's layers they do. Many windows rest on that, so a note gives rev-vdW-DF2's value with shared crowding where it differs. Each cycle has its own list of steps, whose choice can change a carbon-bearing precursor's growth hundreds of times, and decide whether there is any. A full layer can jam, since a step's products need their whole size in it, which can give a false lack of growth. Growth can be very sensitive to those sizes: making one residue 7% smaller cut one cycle's a hundredfold, and giving fragments that differ only in H their own sizes, in place of one, moved some onsets by over 200 K, in several functionals alike. Growth counts as the film's where it's near its composition, the precursor doesn't go on depositing with its residues, and no one foreign solid stays favoured, with over one atom a nm² of its foreign elements on the face, through all the doses (in unlimited growth, the precursor's) of the last cycle, or of most of the last ones where they swing. One usually is after some dose, so a real film may be impure. Growth doesn't count as self-limited where a longer dose of the precursor, or of a co-reactant with Al or Zn, was found to raise the deposit steeply, to several layers. All four functionals put every checked deposition from a halide, a carbonyl or RuO4 too far uphill, by about half of its enthalpy's mean size, so a lack of growth, or etching, may be false even where they agree. This model missed our pass mark against published processes (70% of each outcome right, and temperatures within 50 K, better than guessing their median and 75% in order). So did an earlier version, whose cases guided its changes. It ran at its own doses, on flat faces, and is fitted to no case, but wasn't built blind to any. Growth counted, self-limited or not, at any temperature that the paper tried, unless one foreign solid stayed favoured. The figures are rev-vdW-DF2's. Its new cases are too few for a pass. Of 6 processes that grew the metal, it grew it in 3, but all of those are just old cases with one more dose. In 6 that grew an oxide or a nitride, it grew no metal, but nothing else either. For 7 precursors, its temperatures of decomposition were a mean 219 K from the published ones (42% of the absolute temperature; +162 K with its sign), or 120 K (23%; +40 K) if their carbon can become graphite, against 85 K for guessing their median. Many of the published ones are only upper bounds, and one is disputed. On the old cases, which are no test of the changes, it grew the metal in 19 of the 24 that did (RPBE in 4, and rev-vdW-DF2 in 2 if every adsorbate crowds every other), and wrongly in 3 of the 11 that didn't. It was off by 78 K (16%; +58 K) in 18 lowest reported temperatures of growth, against 47 K for guessing, and by 267 K (50%; +255 K) in 8 of decomposition, or 126 K (24%; +37 K) with graphite, against 86 K. Temperatures outside 50 to 650 °C count as those ends, and without graphite 9 of the 15 precursors didn't decompose below 650 °C. Most of the processes that grew the metal burn the ligands of Ru, Rh or Ir, and none confirms the model's growth from a chloride, or of a silicide or an aluminide. The model also missed our pass mark on published processes for Co, Cu, Ni, Pt, W and four nitrides, with no silicide or aluminide among them. They were listed beforehand, but the model was then changed after runs on closely related cycles, and a few weren't calculated. In rev-vdW-DF2 it grew the metal in 13 of 15 that did (7 if every adsorbate crowds every other, and 4 in RPBE), though two of those were only a Cu precursor's own decomposition. The count stayed at 13 until more of nitrogen's steps were added, which made it 14, but that came after these results had been seen, so the gain is no test. It grew the metal in just 2 of 12 more that had been set aside as poorer tests. It grew a conducting nitride in 2 of 10 that did, and only from 450 °C. Of 28 that gave an oxide, another nitride or nothing, it wrongly grew the conductor in 11 (4 with that crowding), and nothing in 14. With O₂ or O₃ as the only co-reactant, all 12 processes of Co, Cu, Ni and W really gave oxides, but it gave the metal in 7. It was off by a mean 122 K (23% of the absolute temperature; +89 K with its sign) in 11 lowest reported temperatures of growth, most of all on the nitrides, against 79 K for guessing their median. In 11 temperatures of decomposition, many only bounds and none on Cu or Ni, it was off by 264 K (51%; +264 K), or 135 K (26%; +84 K) with graphite, against 66 K. Those figures count as 650 °C the 2 that didn't grow below that, and the 7 that didn't decompose (1 with graphite)."], "members": [{"member": "Ni(CH2CHCH2)2", "note": "Any metal from the precursor by itself grows at this compound face's rates, though it would soon cover the face, so such growth may be false. As the precursor lands, a ligand already lets go of much of its hold on the metal, so its binding includes that, and its first barriers aren't those of the whole molecule. Whether a search finds such a form is partly chance, and can make similar precursors' binding differ by over 2 eV. The precursor's carbon has no sink in the model's main runs, so any that stays shuts the face, and limits the growth by assumption. A lack of deposition by the precursor alone, or a window's upper end, is therefore no sign that it's stable. In the other limit, if its carbon can also become graphite with no barrier, which may be too easy, the precursor alone first goes on depositing at 150 °C in rev-vdW-DF2. Only bare C atoms and chains become graphite, so any other fragments can jam the face, and delay that by over 100 K. Near or below the simulated amounts of Ni*, DFT's layers rebuild the face or react, so their saturation is unsure, and a real face may go on reacting.", "rev-vdW-DF2": 423.0, "optB88-vdW": 423.0, "RPBE": 498.0}, {"member": "Ni(CH2CHCH2)Cp", "note": "Any metal from the precursor by itself grows at this compound face's rates, though it would soon cover the face, so such growth may be false. As the precursor lands, a ligand already lets go of much of its hold on the metal, so its binding includes that, and its first barriers aren't those of the whole molecule. Whether a search finds such a form is partly chance, and can make similar precursors' binding differ by over 2 eV. The precursor's carbon has no sink in the model's main runs, so any that stays shuts the face, and limits the growth by assumption. A lack of deposition by the precursor alone, or a window's upper end, is therefore no sign that it's stable. In the other limit, if its carbon can also become graphite with no barrier, which may be too easy, the precursor alone first goes on depositing at 175 °C in rev-vdW-DF2. Only bare C atoms and chains become graphite, so any other fragments can jam the face, and delay that by over 100 K. Near or below the simulated amounts of Ni*, DFT's layers rebuild the face or react, so their saturation is unsure, and a real face may go on reacting.", "RPBE": 498.0}, {"member": "Ni(CO)4", "note": "Perhaps lower in rev-vdW-DF2 and optB88-vdW. Any metal from the precursor by itself grows at this compound face's rates, though it would soon cover the face, so such growth may be false. The precursor's carbon has no sink in the model's main runs, so any that stays shuts the face, and limits the growth by assumption. A lack of deposition by the precursor alone, or a window's upper end, is therefore no sign that it's stable. In the other limit, if its carbon can also become graphite with no barrier, which may be too easy, the precursor alone first goes on depositing at 50 °C in rev-vdW-DF2. Only bare C atoms and chains become graphite, so any other fragments can jam the face, and delay that by over 100 K. Near or below the simulated amounts of Ni*, DFT's layers rebuild the face or react, so their saturation is unsure, and a real face may go on reacting.", "r²SCAN+rVV10": 348.0, "RPBE": 598.0}, {"member": "Ni(EtCp)2", "note": "No temperature can be given in RPBE. Any metal from the precursor by itself grows at this compound face's rates, though it would soon cover the face, so such growth may be false. The precursor's carbon has no sink in the model's main runs, so any that stays shuts the face, and limits the growth by assumption. A lack of deposition by the precursor alone, or a window's upper end, is therefore no sign that it's stable. In the other limit, if its carbon can also become graphite with no barrier, which may be too easy, the precursor alone first goes on depositing at 400 °C in rev-vdW-DF2. Only bare C atoms and chains become graphite, so any other fragments can jam the face, and delay that by over 100 K.", "rev-vdW-DF2": 673.0, "r²SCAN+rVV10": 723.0}, {"member": "Ni(Me-amd)2", "note": "Any metal from the precursor by itself grows at this compound face's rates, though it would soon cover the face, so such growth may be false. As the precursor lands, a ligand already lets go of much of its hold on the metal, so its binding includes that, and its first barriers aren't those of the whole molecule. Whether a search finds such a form is partly chance, and can make similar precursors' binding differ by over 2 eV. The precursor's carbon has no sink in the model's main runs, so any that stays shuts the face, and limits the growth by assumption. A lack of deposition by the precursor alone, or a window's upper end, is therefore no sign that it's stable. In the other limit, if its carbon can also become graphite with no barrier, which may be too easy, the precursor alone first goes on depositing at 175 °C in rev-vdW-DF2. Only bare C atoms and chains become graphite, so any other fragments can jam the face, and delay that by over 100 K. Near or below the simulated amounts of Ni*, DFT's layers rebuild the face or react, so their saturation is unsure, and a real face may go on reacting.", "RPBE": 423.0}, {"member": "Ni(acac)2", "note": "No temperature can be given in rev-vdW-DF2, r²SCAN+rVV10, optB88-vdW and RPBE. As the precursor lands, a ligand already lets go of much of its hold on the metal, so its binding includes that, and its first barriers aren't those of the whole molecule. Whether a search finds such a form is partly chance, and can make similar precursors' binding differ by over 2 eV. The precursor's carbon has no sink in the model's main runs, so any that stays shuts the face, and limits the growth by assumption. A lack of deposition by the precursor alone, or a window's upper end, is therefore no sign that it's stable. In the other limit, if its carbon can also become graphite with no barrier, which may be too easy, the precursor alone still stops up to 650 °C in rev-vdW-DF2. Other residues, or fragments that don't reach bare C, can still shut the face, so that is no sign of stability either. Near or below the simulated amounts of O*, DFT's layers rebuild the face or react, so their saturation is unsure, and a real face may go on reacting."}, {"member": "Ni(dmap)2", "note": "Any metal from the precursor by itself grows at this compound face's rates, though it would soon cover the face, so such growth may be false. As the precursor lands, a ligand already lets go of much of its hold on the metal, so its binding includes that, and its first barriers aren't those of the whole molecule. Whether a search finds such a form is partly chance, and can make similar precursors' binding differ by over 2 eV. The precursor's carbon has no sink in the model's main runs, so any that stays shuts the face, and limits the growth by assumption. A lack of deposition by the precursor alone, or a window's upper end, is therefore no sign that it's stable. In the other limit, if its carbon can also become graphite with no barrier, which may be too easy, the precursor alone first goes on depositing at 200 °C in rev-vdW-DF2. Only bare C atoms and chains become graphite, so any other fragments can jam the face, and delay that by over 100 K. Near or below the simulated amounts of Ni* and O*, DFT's layers rebuild the face or react, so their saturation is unsure, and a real face may go on reacting.", "r²SCAN+rVV10": 498.0, "RPBE": 498.0}, {"member": "Ni(iPr-amd)2", "note": "No temperature can be given in rev-vdW-DF2, r²SCAN+rVV10, optB88-vdW and RPBE. With shared crowding, 573 K. Any metal from the precursor by itself grows at this compound face's rates, though it would soon cover the face, so such growth may be false. As the precursor lands, a ligand already lets go of much of its hold on the metal, so its binding includes that, and its first barriers aren't those of the whole molecule. Whether a search finds such a form is partly chance, and can make similar precursors' binding differ by over 2 eV. The precursor's carbon has no sink in the model's main runs, so any that stays shuts the face, and limits the growth by assumption. A lack of deposition by the precursor alone, or a window's upper end, is therefore no sign that it's stable. In the other limit, if its carbon can also become graphite with no barrier, which may be too easy, the precursor alone still stops up to 650 °C in rev-vdW-DF2. Other residues, or fragments that don't reach bare C, can still shut the face, so that is no sign of stability either. Near or below the simulated amounts of N*, DFT's layers rebuild the face or react, so their saturation is unsure, and a real face may go on reacting."}, {"member": "Ni(iPr-dad)2", "note": "No temperature can be given in r²SCAN+rVV10 and optB88-vdW. With shared crowding, none. Any metal from the precursor by itself grows at this compound face's rates, though it would soon cover the face, so such growth may be false. The precursor's carbon has no sink in the model's main runs, so any that stays shuts the face, and limits the growth by assumption. A lack of deposition by the precursor alone, or a window's upper end, is therefore no sign that it's stable. In the other limit, if its carbon can also become graphite with no barrier, which may be too easy, the precursor alone first goes on depositing at 625 °C in rev-vdW-DF2. Only bare C atoms and chains become graphite, so any other fragments can jam the face, and delay that by over 100 K.", "rev-vdW-DF2": 898.0}, {"member": "Ni(tmeda)Cl2", "note": "Any metal from the precursor by itself grows at this compound face's rates, though it would soon cover the face, so such growth may be false. The precursor's carbon has no sink in the model's main runs, so any that stays shuts the face, and limits the growth by assumption. A lack of deposition by the precursor alone, or a window's upper end, is therefore no sign that it's stable. Only bare C atoms and chains become graphite, so any other fragments can jam the face, and delay that by over 100 K. Each functional takes free Ni(tmeda)Cl2 at its own lowest spin, with 0 unpaired electrons in rev-vdW-DF2, but 2 in r²SCAN+rVV10 and 2 in RPBE. On the face they all began from rev-vdW-DF2's spin, so one that favours another may bind it too weakly, by up to several tenths of an eV. Near or below the simulated amounts of Ni*, DFT's layers rebuild the face or react, so their saturation is unsure, and a real face may go on reacting."}, {"member": "NiCp(NO)", "note": "No temperature can be given in rev-vdW-DF2, r²SCAN+rVV10, optB88-vdW and RPBE. Any metal from the precursor by itself grows at this compound face's rates, though it would soon cover the face, so such growth may be false. The precursor's carbon has no sink in the model's main runs, so any that stays shuts the face, and limits the growth by assumption. A lack of deposition by the precursor alone, or a window's upper end, is therefore no sign that it's stable. In the other limit, if its carbon can also become graphite with no barrier, which may be too easy, the precursor alone still stops up to 650 °C in rev-vdW-DF2. Other residues, or fragments that don't reach bare C, can still shut the face, so that is no sign of stability either."}, {"member": "NiCp2", "note": "No temperature can be given in RPBE. With shared crowding, 673 K. Any metal from the precursor by itself grows at this compound face's rates, though it would soon cover the face, so such growth may be false. The precursor's carbon has no sink in the model's main runs, so any that stays shuts the face, and limits the growth by assumption. A lack of deposition by the precursor alone, or a window's upper end, is therefore no sign that it's stable. In the other limit, if its carbon can also become graphite with no barrier, which may be too easy, the precursor alone first goes on depositing at 375 °C in rev-vdW-DF2. Only bare C atoms and chains become graphite, so any other fragments can jam the face, and delay that by over 100 K.", "rev-vdW-DF2": 648.0, "r²SCAN+rVV10": 673.0, "optB88-vdW": 673.0}]}, {"quantity": "the width of the film's window of self-limited growth up to 400 °C, in K (25 for each temperature in it)", "methods_and_checks": ["Our own mean-field simulations of thermal ALD on one face of the film, every 25 °C from 50 to 650 °C, with rate constants from plane-wave DFT: rev-vdW-DF2's structures and vibrations, and each functional's single points. Doses are 10 Pa of the precursor for 2 s and 100 Pa of each co-reactant for 10 s. optB88-vdW is close kin to rev-vdW-DF2, and RPBE has no dispersion, which can give a molecule a false barrier to landing. The model has only the film's own surface and buries free carbon only where a quantity says so, so it can miss the decomposition that ends a real window. It assumes that by-products never return, so that an uphill cycle can run, that a dose of Si or B limits itself, and that just one layer of a compound film can react in a cycle, and mixes freely. It also assumes that H and a co-reactant's own species don't crowd the precursor's, though in DFT's layers they do. Many windows rest on that, so a note gives rev-vdW-DF2's value with shared crowding where it differs. Each cycle has its own list of steps, whose choice can change a carbon-bearing precursor's growth hundreds of times, and decide whether there is any. A full layer can jam, since a step's products need their whole size in it, which can give a false lack of growth. Growth can be very sensitive to those sizes: making one residue 7% smaller cut one cycle's a hundredfold, and giving fragments that differ only in H their own sizes, in place of one, moved some onsets by over 200 K, in several functionals alike. Growth counts as the film's where it's near its composition, the precursor doesn't go on depositing with its residues, and no one foreign solid stays favoured, with over one atom a nm² of its foreign elements on the face, through all the doses (in unlimited growth, the precursor's) of the last cycle, or of most of the last ones where they swing. One usually is after some dose, so a real film may be impure. Growth doesn't count as self-limited where a longer dose of the precursor, or of a co-reactant with Al or Zn, was found to raise the deposit steeply, to several layers. All four functionals put every checked deposition from a halide, a carbonyl or RuO4 too far uphill, by about half of its enthalpy's mean size, so a lack of growth, or etching, may be false even where they agree. This model missed our pass mark against published processes (70% of each outcome right, and temperatures within 50 K, better than guessing their median and 75% in order). So did an earlier version, whose cases guided its changes. It ran at its own doses, on flat faces, and is fitted to no case, but wasn't built blind to any. Growth counted, self-limited or not, at any temperature that the paper tried, unless one foreign solid stayed favoured. The figures are rev-vdW-DF2's. Its new cases are too few for a pass. Of 6 processes that grew the metal, it grew it in 3, but all of those are just old cases with one more dose. In 6 that grew an oxide or a nitride, it grew no metal, but nothing else either. For 7 precursors, its temperatures of decomposition were a mean 219 K from the published ones (42% of the absolute temperature; +162 K with its sign), or 120 K (23%; +40 K) if their carbon can become graphite, against 85 K for guessing their median. Many of the published ones are only upper bounds, and one is disputed. On the old cases, which are no test of the changes, it grew the metal in 19 of the 24 that did (RPBE in 4, and rev-vdW-DF2 in 2 if every adsorbate crowds every other), and wrongly in 3 of the 11 that didn't. It was off by 78 K (16%; +58 K) in 18 lowest reported temperatures of growth, against 47 K for guessing, and by 267 K (50%; +255 K) in 8 of decomposition, or 126 K (24%; +37 K) with graphite, against 86 K. Temperatures outside 50 to 650 °C count as those ends, and without graphite 9 of the 15 precursors didn't decompose below 650 °C. Most of the processes that grew the metal burn the ligands of Ru, Rh or Ir, and none confirms the model's growth from a chloride, or of a silicide or an aluminide. The model also missed our pass mark on published processes for Co, Cu, Ni, Pt, W and four nitrides, with no silicide or aluminide among them. They were listed beforehand, but the model was then changed after runs on closely related cycles, and a few weren't calculated. In rev-vdW-DF2 it grew the metal in 13 of 15 that did (7 if every adsorbate crowds every other, and 4 in RPBE), though two of those were only a Cu precursor's own decomposition. The count stayed at 13 until more of nitrogen's steps were added, which made it 14, but that came after these results had been seen, so the gain is no test. It grew the metal in just 2 of 12 more that had been set aside as poorer tests. It grew a conducting nitride in 2 of 10 that did, and only from 450 °C. Of 28 that gave an oxide, another nitride or nothing, it wrongly grew the conductor in 11 (4 with that crowding), and nothing in 14. With O₂ or O₃ as the only co-reactant, all 12 processes of Co, Cu, Ni and W really gave oxides, but it gave the metal in 7. It was off by a mean 122 K (23% of the absolute temperature; +89 K with its sign) in 11 lowest reported temperatures of growth, most of all on the nitrides, against 79 K for guessing their median. In 11 temperatures of decomposition, many only bounds and none on Cu or Ni, it was off by 264 K (51%; +264 K), or 135 K (26%; +84 K) with graphite, against 66 K. Those figures count as 650 °C the 2 that didn't grow below that, and the 7 that didn't decompose (1 with graphite)."], "members": [{"member": "Ni(CH2CHCH2)2", "note": "Any metal from the precursor by itself grows at this compound face's rates, though it would soon cover the face, so such growth may be false. As the precursor lands, a ligand already lets go of much of its hold on the metal, so its binding includes that, and its first barriers aren't those of the whole molecule. Whether a search finds such a form is partly chance, and can make similar precursors' binding differ by over 2 eV. The precursor's carbon has no sink in the model's main runs, so any that stays shuts the face, and limits the growth by assumption. A lack of deposition by the precursor alone, or a window's upper end, is therefore no sign that it's stable. In the other limit, if its carbon can also become graphite with no barrier, which may be too easy, the precursor alone first goes on depositing at 150 °C in rev-vdW-DF2. Only bare C atoms and chains become graphite, so any other fragments can jam the face, and delay that by over 100 K. At 225 °C in optB88-vdW the cycles don't settle, but swing, and their mean is given. Such swings need the model's uniform layer, and may not be real. Near or below the simulated amounts of Ni*, DFT's layers rebuild the face or react, so their saturation is unsure, and a real face may go on reacting.", "rev-vdW-DF2": 0.0, "r²SCAN+rVV10": 0.0, "optB88-vdW": 0.0, "RPBE": 0.0}, {"member": "Ni(CH2CHCH2)Cp", "note": "Any metal from the precursor by itself grows at this compound face's rates, though it would soon cover the face, so such growth may be false. As the precursor lands, a ligand already lets go of much of its hold on the metal, so its binding includes that, and its first barriers aren't those of the whole molecule. Whether a search finds such a form is partly chance, and can make similar precursors' binding differ by over 2 eV. The precursor's carbon has no sink in the model's main runs, so any that stays shuts the face, and limits the growth by assumption. A lack of deposition by the precursor alone, or a window's upper end, is therefore no sign that it's stable. In the other limit, if its carbon can also become graphite with no barrier, which may be too easy, the precursor alone first goes on depositing at 175 °C in rev-vdW-DF2. Only bare C atoms and chains become graphite, so any other fragments can jam the face, and delay that by over 100 K. Growth counts as self-limited at 450 to 475 °C in optB88-vdW; 475 °C in RPBE, though it's unlimited at a lower temperature. Only thresholds tell the two apart, so it may still rise in step with the dose. Near or below the simulated amounts of Ni*, DFT's layers rebuild the face or react, so their saturation is unsure, and a real face may go on reacting.", "rev-vdW-DF2": 0.0, "r²SCAN+rVV10": 0.0, "optB88-vdW": 0.0, "RPBE": 0.0}, {"member": "Ni(CO)4", "note": "Any metal from the precursor by itself grows at this compound face's rates, though it would soon cover the face, so such growth may be false. The precursor's carbon has no sink in the model's main runs, so any that stays shuts the face, and limits the growth by assumption. A lack of deposition by the precursor alone, or a window's upper end, is therefore no sign that it's stable. In the other limit, if its carbon can also become graphite with no barrier, which may be too easy, the precursor alone first goes on depositing at 50 °C in rev-vdW-DF2. Only bare C atoms and chains become graphite, so any other fragments can jam the face, and delay that by over 100 K. At 200 to 225 °C in rev-vdW-DF2; 200 and 250 °C in r²SCAN+rVV10; 225 to 250 °C in optB88-vdW the cycles don't settle, but swing, and their mean is given. Such swings need the model's uniform layer, and may not be real. Near or below the simulated amounts of Ni*, DFT's layers rebuild the face or react, so their saturation is unsure, and a real face may go on reacting.", "rev-vdW-DF2": 0.0, "r²SCAN+rVV10": 0.0, "optB88-vdW": 0.0, "RPBE": 0.0}, {"member": "Ni(EtCp)2", "note": "Any metal from the precursor by itself grows at this compound face's rates, though it would soon cover the face, so such growth may be false. The precursor's carbon has no sink in the model's main runs, so any that stays shuts the face, and limits the growth by assumption. A lack of deposition by the precursor alone, or a window's upper end, is therefore no sign that it's stable. In the other limit, if its carbon can also become graphite with no barrier, which may be too easy, the precursor alone first goes on depositing at 400 °C in rev-vdW-DF2. Only bare C atoms and chains become graphite, so any other fragments can jam the face, and delay that by over 100 K. At 400 °C in optB88-vdW the cycles don't settle, but swing, and their mean is given. Such swings need the model's uniform layer, and may not be real.", "rev-vdW-DF2": 0.0, "r²SCAN+rVV10": 0.0, "optB88-vdW": 0.0, "RPBE": 0.0}, {"member": "Ni(Me-amd)2", "note": "Any metal from the precursor by itself grows at this compound face's rates, though it would soon cover the face, so such growth may be false. As the precursor lands, a ligand already lets go of much of its hold on the metal, so its binding includes that, and its first barriers aren't those of the whole molecule. Whether a search finds such a form is partly chance, and can make similar precursors' binding differ by over 2 eV. The precursor's carbon has no sink in the model's main runs, so any that stays shuts the face, and limits the growth by assumption. A lack of deposition by the precursor alone, or a window's upper end, is therefore no sign that it's stable. In the other limit, if its carbon can also become graphite with no barrier, which may be too easy, the precursor alone first goes on depositing at 175 °C in rev-vdW-DF2. Only bare C atoms and chains become graphite, so any other fragments can jam the face, and delay that by over 100 K. Growth counts as self-limited at 200 °C in rev-vdW-DF2, though it's unlimited at a lower temperature. Only thresholds tell the two apart, so it may still rise in step with the dose. In rev-vdW-DF2 at 200 to 275 and 350 to 375 °C a dose converts or removes nearly all of the main solid in the one layer within reach, so with a deeper reach it might go on. Near or below the simulated amounts of Ni*, DFT's layers rebuild the face or react, so their saturation is unsure, and a real face may go on reacting.", "rev-vdW-DF2": 0.0, "r²SCAN+rVV10": 0.0, "optB88-vdW": 0.0, "RPBE": 0.0}, {"member": "Ni(PF3)4", "rev-vdW-DF2": 0.0, "r²SCAN+rVV10": 0.0, "optB88-vdW": 0.0, "RPBE": 0.0}, {"member": "Ni(acac)2", "note": "As the precursor lands, a ligand already lets go of much of its hold on the metal, so its binding includes that, and its first barriers aren't those of the whole molecule. Whether a search finds such a form is partly chance, and can make similar precursors' binding differ by over 2 eV. The precursor's carbon has no sink in the model's main runs, so any that stays shuts the face, and limits the growth by assumption. A lack of deposition by the precursor alone, or a window's upper end, is therefore no sign that it's stable. In the other limit, if its carbon can also become graphite with no barrier, which may be too easy, the precursor alone still stops up to 650 °C in rev-vdW-DF2. Other residues, or fragments that don't reach bare C, can still shut the face, so that is no sign of stability either. Near or below the simulated amounts of O*, DFT's layers rebuild the face or react, so their saturation is unsure, and a real face may go on reacting.", "rev-vdW-DF2": 0.0, "r²SCAN+rVV10": 0.0, "optB88-vdW": 0.0, "RPBE": 0.0}, {"member": "Ni(dmap)2", "note": "At 450 °C in RPBE the deposit's ratio of Si to Ni is over an eighth off 1, so some or all of it is another silicide or the metal, though it counts as NiSi. Any metal from the precursor by itself grows at this compound face's rates, though it would soon cover the face, so such growth may be false. As the precursor lands, a ligand already lets go of much of its hold on the metal, so its binding includes that, and its first barriers aren't those of the whole molecule. Whether a search finds such a form is partly chance, and can make similar precursors' binding differ by over 2 eV. The precursor's carbon has no sink in the model's main runs, so any that stays shuts the face, and limits the growth by assumption. A lack of deposition by the precursor alone, or a window's upper end, is therefore no sign that it's stable. In the other limit, if its carbon can also become graphite with no barrier, which may be too easy, the precursor alone first goes on depositing at 200 °C in rev-vdW-DF2. Only bare C atoms and chains become graphite, so any other fragments can jam the face, and delay that by over 100 K. In rev-vdW-DF2 at 200 to 350 °C a dose converts or removes nearly all of the main solid in the one layer within reach, so with a deeper reach it might go on. Near or below the simulated amounts of Ni* and O*, DFT's layers rebuild the face or react, so their saturation is unsure, and a real face may go on reacting.", "rev-vdW-DF2": 0.0, "r²SCAN+rVV10": 0.0, "optB88-vdW": 0.0, "RPBE": 0.0}, {"member": "Ni(iPr-amd)2", "note": "Any metal from the precursor by itself grows at this compound face's rates, though it would soon cover the face, so such growth may be false. As the precursor lands, a ligand already lets go of much of its hold on the metal, so its binding includes that, and its first barriers aren't those of the whole molecule. Whether a search finds such a form is partly chance, and can make similar precursors' binding differ by over 2 eV. The precursor's carbon has no sink in the model's main runs, so any that stays shuts the face, and limits the growth by assumption. A lack of deposition by the precursor alone, or a window's upper end, is therefore no sign that it's stable. In the other limit, if its carbon can also become graphite with no barrier, which may be too easy, the precursor alone still stops up to 650 °C in rev-vdW-DF2. Other residues, or fragments that don't reach bare C, can still shut the face, so that is no sign of stability either. Near or below the simulated amounts of N*, DFT's layers rebuild the face or react, so their saturation is unsure, and a real face may go on reacting.", "rev-vdW-DF2": 0.0, "r²SCAN+rVV10": 0.0, "optB88-vdW": 0.0, "RPBE": 0.0}, {"member": "Ni(iPr-dad)2", "note": "Any metal from the precursor by itself grows at this compound face's rates, though it would soon cover the face, so such growth may be false. The precursor's carbon has no sink in the model's main runs, so any that stays shuts the face, and limits the growth by assumption. A lack of deposition by the precursor alone, or a window's upper end, is therefore no sign that it's stable. In the other limit, if its carbon can also become graphite with no barrier, which may be too easy, the precursor alone first goes on depositing at 625 °C in rev-vdW-DF2. Only bare C atoms and chains become graphite, so any other fragments can jam the face, and delay that by over 100 K.", "rev-vdW-DF2": 0.0, "r²SCAN+rVV10": 0.0, "optB88-vdW": 0.0, "RPBE": 0.0}, {"member": "Ni(tmeda)Cl2", "note": "With shared crowding, 100 K. At 300 °C in RPBE the deposit's ratio of Si to Ni is over an eighth off 1, so some or all of it is another silicide or the metal, though it counts as NiSi. Any metal from the precursor by itself grows at this compound face's rates, though it would soon cover the face, so such growth may be false. The precursor's carbon has no sink in the model's main runs, so any that stays shuts the face, and limits the growth by assumption. A lack of deposition by the precursor alone, or a window's upper end, is therefore no sign that it's stable. Only bare C atoms and chains become graphite, so any other fragments can jam the face, and delay that by over 100 K. Each functional takes free Ni(tmeda)Cl2 at its own lowest spin, with 0 unpaired electrons in rev-vdW-DF2, but 2 in r²SCAN+rVV10 and 2 in RPBE. On the face they all began from rev-vdW-DF2's spin, so one that favours another may bind it too weakly, by up to several tenths of an eV. In rev-vdW-DF2 at 200 to 400 °C a dose converts or removes nearly all of the main solid in the one layer within reach, so with a deeper reach it might go on. Near or below the simulated amounts of Ni*, DFT's layers rebuild the face or react, so their saturation is unsure, and a real face may go on reacting.", "rev-vdW-DF2": 0.0, "r²SCAN+rVV10": 0.0, "optB88-vdW": 0.0}, {"member": "NiCl2", "note": "At 300 °C in RPBE the deposit's ratio of Si to Ni is over an eighth off 1, so some or all of it is another silicide or the metal, though it counts as NiSi. For this halide the functionals may err downhill. rev-vdW-DF2's enthalpy of NiCl2(g) → Ni(s) + Cl2(g) at 25 °C is 0.29 eV, 63% under CCSD(T)'s 0.78 (which uses the metal's measured sublimation), and optB88-vdW's is near it. So their growth, above all by the precursor alone, may be false or begin too cold. Any metal from the precursor by itself grows at this compound face's rates, though it would soon cover the face, so such growth may be false. In rev-vdW-DF2 NiCl2's dose is over 10,000 times its vapour pressure at 50 to 275 °C, so it would probably just condense there. The model doesn't let it, so any growth there may be false. In rev-vdW-DF2 at 175 to 400 °C a dose converts or removes nearly all of the main solid in the one layer within reach, so with a deeper reach it might go on. Near or below the simulated amounts of Ni*, DFT's layers rebuild the face or react, so their saturation is unsure, and a real face may go on reacting.", "rev-vdW-DF2": 0.0, "r²SCAN+rVV10": 0.0, "optB88-vdW": 0.0, "RPBE": 50.0}, {"member": "NiCp(NO)", "note": "Any metal from the precursor by itself grows at this compound face's rates, though it would soon cover the face, so such growth may be false. The precursor's carbon has no sink in the model's main runs, so any that stays shuts the face, and limits the growth by assumption. A lack of deposition by the precursor alone, or a window's upper end, is therefore no sign that it's stable. In the other limit, if its carbon can also become graphite with no barrier, which may be too easy, the precursor alone still stops up to 650 °C in rev-vdW-DF2. Other residues, or fragments that don't reach bare C, can still shut the face, so that is no sign of stability either.", "rev-vdW-DF2": 0.0, "r²SCAN+rVV10": 0.0, "optB88-vdW": 0.0, "RPBE": 0.0}, {"member": "NiCp2", "note": "Any metal from the precursor by itself grows at this compound face's rates, though it would soon cover the face, so such growth may be false. The precursor's carbon has no sink in the model's main runs, so any that stays shuts the face, and limits the growth by assumption. A lack of deposition by the precursor alone, or a window's upper end, is therefore no sign that it's stable. In the other limit, if its carbon can also become graphite with no barrier, which may be too easy, the precursor alone first goes on depositing at 375 °C in rev-vdW-DF2. Only bare C atoms and chains become graphite, so any other fragments can jam the face, and delay that by over 100 K. Growth counts as self-limited at 600 to 650 °C in rev-vdW-DF2; 475 and 625 to 650 °C in optB88-vdW, though it's unlimited at a lower temperature. Only thresholds tell the two apart, so it may still rise in step with the dose.", "rev-vdW-DF2": 0.0, "r²SCAN+rVV10": 0.0, "optB88-vdW": 0.0, "RPBE": 0.0}]}]}